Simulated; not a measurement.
{"property": "how strain changes a point defect's energies", "host": "diamond", "formula": "C", "defect": "N on a site of C paired with an interstitial H", "symbol": "N_C–H_i", "method": "Plane-wave PAW DFT, in a supercell of 256 sites with one k-point away from Γ, Gaussian smearing of 0.01 eV and no symmetry, at 0 K and without vibrations, dispersion or spin–orbit coupling. Each charge starts from its own lowest site, structure and spin, which a search of many sites, rebonded shapes and random moves had found in r²SCAN and HSE06, without strain and with an older build. HSE06 relaxed the atoms to 0.005 eV/Å without strain, and to 0.01 at each strain of the series. DD-r²SCAN and r²SCAN each moved the atoms again, without strain. Each method has its own lattice and elastic constants, and its cutoff's middle is 510 eV in HSE06, 570 eV in DD-r²SCAN and 570 eV in r²SCAN. DD-r²SCAN is a dielectric-dependent global hybrid on r²SCAN, whose 17.3% of exact exchange is the inverse of r²SCAN's optical permittivity. G₀W₀ gives only the slope of the host's gap, on r²SCAN's orbitals and lattice and among 6×6×6 k-points. Each relaxed cell was searched for lower electronic states, with an open shell's net spin held. A strained one starts from the unstrained structure and magnetic order, so another form may come lower under strain. Dipoles come from the stress less the perfect supercell's, averaged over the defect's own symmetry. Charged formation energies have Kumagai and Oba's correction, with r²SCAN's static permittivity and its slope in the strain. Their dipoles take the band edge's own slope, in place of the program's estimated offset.", "known_error": "Against measurements, and as a share of their mean size, HSE06 missed the volumes of 12 dopants in Si, Ge, GaAs and diamond by 20% on average, the pressure shifts of 16 levels in Si, Ge, GaAs and InP by 19%, and the traceless dipoles of 6 defects in Si and diamond by 26%, with every clear sign right. Most of those levels' shifts are largely the band's own. No other host was checked, and so no oxide or nitride.", "definitions": "Strain and stress are positive in tension. The conventional cell's a lies along x and its b in the plane of x and y, and tensors are listed as xx, yy, zz, yz, xz and xy. The elastic dipole is minus the formation energy's slope in the strain, with the atoms' chemical potentials fixed. The relaxation volume is that energy's slope in the pressure, where 1 Å³ is 6.24 meV/GPa. It's the crystal's change of volume at a fixed number of sites. An atom's listed neighbours are only its nearest, and may leave out bonds that are over about a tenth longer. A charged defect's values depend on where its electrons go, and have the Fermi level tied to the valence band's top unless they name the conduction band. Where a strain splits either edge, dipoles and slopes take its mean, while the series takes the highest valence state and the lowest conduction one. Under biaxial strain the crystal is a film on the named plane with a free face, and under uniaxial stress a bar along the named direction with free sides, both by linear elasticity. Slopes are for the printed orientation under each equivalent plane or direction. The series takes at each sign the one that lowers the energy most, as if the defect could turn. Each charge is oriented and turned by itself, so the difference of two charges' printed slopes needn't be a level's.", "notes": ["In HSE06's lowest form at the charge 0, the H that has 1 C at 1.03 Å also has 1 N at 1.30 Å, at the bond's other end."], "host_crystal": {"space_group": "Fd-3m", "a_b_c_Å": {"HSE06": [3.546, 3.546, 3.546], "DD-r²SCAN": [3.546, 3.546, 3.546], "r²SCAN": [3.56, 3.56, 3.56]}, "volume_per_atom_Å3": {"HSE06": 5.57, "DD-r²SCAN": 5.57, "r²SCAN": 5.64}, "bulk_modulus_GPa": {"HSE06": 470, "DD-r²SCAN": 471, "r²SCAN": 451}, "elastic_constants_in_HSE06_GPa": {"C11": 1138, "C12": 137, "C44": 609}, "band_gap_eV": {"HSE06": 5.33, "DD-r²SCAN": 5.62, "r²SCAN": 4.36}, "gap_under_pressure_meV_per_GPa": {"HSE06": 5.3, "DD-r²SCAN": 5.5, "r²SCAN": 5.2, "G₀W₀": 6.2}, "dipole_to_add_per_unit_charge_for_the_conduction_band_in_HSE06_eV": [2.5, 2.5, 2.5, 0.0, 0.0, 0.0]}, "states": [{"charge": 1, "net_spin_μB": 1, "structure_in_HSE06": {"point_group_within_0.04_Å": "3m", "in_words": "One H lies between the sites, with 1 N at 1.07 Å and 1 C at 1.19 Å. One N has 1 H at 1.07 Å and 3 C at 1.49 Å, and lies 0.34 Å from a site of C, which in the perfect crystal has 4 neighbours at a mean 1.53 Å. The host's other largest moves are C by 0.38 Å. The largest moments, in μB, are 0.38 on C and 0.21 on N.", "nearest_atoms_Å": ["H -0.31 -0.31 -0.31", "N 0.31 0.31 0.31", "C -0.99 -0.99 -0.99", "C 1.06 -0.73 1.06", "C -0.73 1.06 1.06", "C 1.06 1.06 -0.73"]}, "Bader_charges_and_volumes_in_HSE06": "H +0.35 e and 1.3 Å³; N -1.05 e and 6.9 Å³", "elastic_dipole_eV": {"HSE06": [13.1, 13.1, 13.1, 11.0, 11.0, 11.0], "DD-r²SCAN": [13.2, 13.2, 13.2, 11.1, 11.1, 11.1], "r²SCAN": [13.1, 13.1, 13.1, 10.9, 10.9, 10.9]}, "relaxation_volume_Å3": {"HSE06": 4.5, "DD-r²SCAN": 4.5, "r²SCAN": 4.6}, "relaxation_volume_with_the_Fermi_level_at_the_conduction_band_Å3": {"HSE06": 5.3, "DD-r²SCAN": 5.4, "r²SCAN": 5.5}, "slopes_of_the_formation_energy": {"meV_per_%_of_biaxial_strain": {"(0 0 1), (0 1 0), (1 0 0)": {"HSE06": -230, "DD-r²SCAN": -235, "r²SCAN": -233}}, "meV_per_%_of_strain_under_uniaxial_stress": {"[1 1 0], [0 1 1], [1 0 1]": {"HSE06": -225, "DD-r²SCAN": -229, "r²SCAN": -225}, "[1 -1 0], [1 0 -1], [0 1 -1]": {"HSE06": -3, "DD-r²SCAN": -4, "r²SCAN": -5}}}}, {"charge": 0, "net_spin_μB": 0, "structure_in_HSE06": {"point_group_within_0.04_Å": "3m", "in_words": "One N has 1 H at 1.30 Å and 3 C at 1.45 Å, and lies 0.47 Å from a site of C, which in the perfect crystal has 4 neighbours at a mean 1.53 Å. One H lies between the sites, with 1 C at 1.03 Å. The host's other largest moves are C by 0.33 Å.", "nearest_atoms_Å": ["N 0.38 0.38 0.38", "H -0.38 -0.38 -0.38", "C -0.97 -0.97 -0.97", "C 1.05 -0.71 1.05", "C -0.71 1.05 1.05", "C 1.05 1.05 -0.71"]}, "Bader_charges_and_volumes_in_HSE06": "N -1.18 e and 6.9 Å³; H +0.24 e and 1.5 Å³", "elastic_dipole_eV": {"HSE06": [13.4, 13.4, 13.4, 14.0, 14.0, 14.0], "DD-r²SCAN": [13.5, 13.5, 13.5, 14.2, 14.2, 14.2], "r²SCAN": [13.3, 13.3, 13.3, 13.9, 13.9, 13.9]}, "relaxation_volume_Å3": {"HSE06": 4.6, "DD-r²SCAN": 4.6, "r²SCAN": 4.7}, "slopes_of_the_formation_energy": {"meV_per_%_of_biaxial_strain": {"(0 0 1), (0 1 0), (1 0 0)": {"HSE06": -236, "DD-r²SCAN": -241, "r²SCAN": -237}}, "meV_per_%_of_strain_under_uniaxial_stress": {"[1 1 0], [0 1 1], [1 0 1]": {"HSE06": -259, "DD-r²SCAN": -263, "r²SCAN": -258}, "[1 -1 0], [1 0 -1], [0 1 -1]": {"HSE06": 25, "DD-r²SCAN": 25, "r²SCAN": 23}}}}], "levels": [{"transition": "(+1/0)", "above_the_valence_band_eV": {"HSE06": 0.82, "DD-r²SCAN": 0.99, "r²SCAN": 0.42}, "growth_of_its_distance_from_the_valence_band_meV_per_GPa": {"HSE06": 1, "DD-r²SCAN": 1, "r²SCAN": 1}, "growth_of_its_distance_from_the_conduction_band_meV_per_GPa": {"HSE06": 5, "DD-r²SCAN": 5, "r²SCAN": 5}}], "agreement_of_the_methods": "Each of the defect's volumes and slopes has 3 methods. Of the 9 that aren't close to zero, they agree on every sign, and their range is a median 3% of the largest size.", "series_in_HSE06": {"hydrostatic_pressure": {"volume_change_%": [-1.5, 0.0, 1.5], "pressure_GPa": [7.27, 0.0, -6.85], "band_gap_eV": [5.366, 5.328, 5.291], "charge_+1": {"change_in_formation_energy_meV": [198, 0, -194], "the_same_at_the_conduction_band_meV": [236, 0, -231], "mean_distance_from_H_to_its_1_nearest_N_Å": [1.067, 1.07, 1.073], "mean_distance_from_N_to_its_1_nearest_H_Å": [1.067, 1.07, 1.073]}, "charge_0": {"change_in_formation_energy_meV": [203, 0, -199], "mean_distance_from_N_to_its_1_nearest_H_Å": [1.293, 1.302, 1.312], "mean_distance_from_H_to_its_1_nearest_C_Å": [1.029, 1.031, 1.034]}, "(+1/0)_above_the_valence_band_eV": [0.821, 0.816, 0.811]}, "biaxial_strain_on_(0 0 1)_unless_another_is_named": {"strain_%": [-2.0, -1.0, 0.0, 1.0, 2.0], "stress_GPa": [-26.73, -12.88, 0.0, 11.97, 23.08], "volume_change_per_unit_strain": 1.76, "band_gap_eV": [5.069, 5.2, 5.328, 4.952, 4.591], "rise_of_the_valence_top_beyond_its_mean_slope_meV": [146, 69, 0, 130, 254], "what_spin–orbit_coupling_would_add_to_that_rise_meV": [0, 0, 0, -5, -5], "charge_+1": {"change_in_formation_energy_meV": [599, 298, 0, -102, -213], "the_same_at_the_conduction_band_meV": [340, 170, 0, -478, -950], "mean_distance_from_H_to_its_1_nearest_N_Å": [1.063, 1.066, 1.07, 1.072, 1.074], "mean_distance_from_N_to_its_1_nearest_H_Å": [1.063, 1.066, 1.07, 1.072, 1.074]}, "charge_0": {"change_in_formation_energy_meV": [461, 234, 0, -239, -483], "mean_distance_from_N_to_its_1_nearest_H_Å": [1.282, 1.292, 1.302, 1.314, 1.326], "mean_distance_from_H_to_its_1_nearest_C_Å": [1.025, 1.028, 1.031, 1.034, 1.036]}, "(+1/0)_above_the_valence_band_eV": [0.679, 0.752, 0.816, 0.68, 0.547]}, "uniaxial_stress_along_[1 1 0]_unless_another_is_named": {"strain_%": [-1.0, 0.0, 1.0], "stress_GPa": [-12.67, 0.0, 11.93], "volume_change_per_unit_strain": 0.87, "band_gap_eV": [5.247, 5.328, 5.13], "rise_of_the_valence_top_beyond_its_mean_slope_meV": [52, 0, 63], "what_spin–orbit_coupling_would_add_to_that_rise_meV": [-4, 0, -4], "charge_+1": {"direction": ["[1 -1 0]", null, "[1 1 0]"], "change_in_formation_energy_meV": [54, 0, -164], "the_same_at_the_conduction_band_meV": [-28, 0, -362], "mean_distance_from_H_to_its_1_nearest_N_Å": [1.07, 1.07, 1.073], "mean_distance_from_N_to_its_1_nearest_H_Å": [1.07, 1.07, 1.073]}, "charge_0": {"direction": ["[1 -1 0]", null, "[1 1 0]"], "change_in_formation_energy_meV": [-26, 0, -262], "mean_distance_from_N_to_its_1_nearest_H_Å": [1.301, 1.302, 1.312], "mean_distance_from_H_to_its_1_nearest_C_Å": [1.031, 1.031, 1.033]}, "(+1/0)_above_the_valence_band_eV": [0.737, 0.816, 0.718]}}, "run_times": ["HSE06 relaxation and search for lower states of the perfect supercell, in the DFT code (256 atoms): 982 s on 8 vCPUs (AMD EPYC).", "HSE06 relaxation and search for lower states, in the DFT code, 2 runs (257 atoms): 27 to 34 s each on one H200.", "HSE06 relaxations and searches for lower states under strain of the perfect supercell, in the DFT code, 4 runs (256 atoms): 34 to 77 s each on one H200.", "HSE06 relaxations and searches for lower states under strain, in the DFT code, 2 runs (257 atoms): 137 to 161 s each on one H200.", "DD-r²SCAN relaxation and search for lower states of the perfect supercell, in the DFT code (256 atoms): 31 s on one H200.", "DD-r²SCAN relaxation and search for lower states, in the DFT code, 2 runs (257 atoms): 35 to 36 s each on one H200.", "r²SCAN relaxation and search for lower states of the perfect supercell, in the DFT code (256 atoms): 198 s on 8 vCPUs (AMD EPYC).", "r²SCAN relaxation and search for lower states, in the DFT code, 2 runs (257 atoms): 98 to 269 s each on 8 vCPUs (AMD EPYC, Intel Xeon)."]}